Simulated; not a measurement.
{"series": "Thermal ALD from Ti(CH3CH(CH3)O)4 and Al(N(CH3)2)3 and then H2", "what_changes": "the film or its face", "about": "These values are gathered from the members' own records, and the series may have further members that aren't given here. A pair of members is compared in the methods that have both. The methods disagree on it if two put it in opposite orders, each by more than any stated margin, and it's otherwise too close to tell if one is within that margin. Signs are counted likewise. A percentage is null where the mean size is within the margin. Agreement between methods doesn't show that they're right.", "quantities": [{"quantity": "the lowest temperature at which one dose of the precursor by itself leaves a C atom a nm² in broken ligands, in K", "methods_and_checks": ["Our own mean-field simulations of thermal ALD on one face of the film, every 25 °C from 50 to 650 °C, with rate constants from plane-wave DFT: rev-vdW-DF2's structures and vibrations, and each functional's single points. Doses are 10 Pa of the precursor for 2 s and 100 Pa of each co-reactant for 10 s. optB88-vdW is close kin to rev-vdW-DF2, and RPBE has no dispersion, which can give a molecule a false barrier to landing. The model has only the film's own surface and buries free carbon only where a quantity says so, so it can miss the decomposition that ends a real window. It assumes that by-products never return, so that an uphill cycle can run, that a dose of Si or B limits itself, and that just one layer of a compound film can react in a cycle, and mixes freely. It also assumes that H and a co-reactant's own species don't crowd the precursor's, though in DFT's layers they do. Many windows rest on that, so a note gives rev-vdW-DF2's value with shared crowding where it differs. Each cycle has its own list of steps, whose choice can change a carbon-bearing precursor's growth hundreds of times, and decide whether there is any. A full layer can jam, since a step's products need their whole size in it, which can give a false lack of growth. Growth can be very sensitive to those sizes: making one residue 7% smaller cut one cycle's a hundredfold, and giving fragments that differ only in H their own sizes, in place of one, moved some onsets by over 200 K, in several functionals alike. Growth counts as the film's where it's near its composition, the precursor doesn't go on depositing with its residues, and no one foreign solid stays favoured, with over one atom a nm² of its foreign elements on the face, through all the doses (in unlimited growth, the precursor's) of the last cycle, or of most of the last ones where they swing. One usually is after some dose, so a real film may be impure. Growth doesn't count as self-limited where a longer dose of the precursor, or of a co-reactant with Al or Zn, was found to raise the deposit steeply, to several layers. All four functionals put every checked deposition from a halide, a carbonyl or RuO4 too far uphill, by about half of its enthalpy's mean size, so a lack of growth, or etching, may be false even where they agree. This model missed our pass mark against published processes (70% of each outcome right, and temperatures within 50 K, better than guessing their median and 75% in order). So did an earlier version, whose cases guided its changes. It ran at its own doses, on flat faces, and is fitted to no case, but wasn't built blind to any. Growth counted, self-limited or not, at any temperature that the paper tried, unless one foreign solid stayed favoured. The figures are rev-vdW-DF2's. Its new cases are too few for a pass. Of 6 processes that grew the metal, it grew it in 3, but all of those are just old cases with one more dose. In 6 that grew an oxide or a nitride, it grew no metal, but nothing else either. For 7 precursors, its temperatures of decomposition were a mean 219 K from the published ones (42% of the absolute temperature; +162 K with its sign), or 120 K (23%; +40 K) if their carbon can become graphite, against 85 K for guessing their median. Many of the published ones are only upper bounds, and one is disputed. On the old cases, which are no test of the changes, it grew the metal in 19 of the 24 that did (RPBE in 4, and rev-vdW-DF2 in 2 if every adsorbate crowds every other), and wrongly in 3 of the 11 that didn't. It was off by 78 K (16%; +58 K) in 18 lowest reported temperatures of growth, against 47 K for guessing, and by 267 K (50%; +255 K) in 8 of decomposition, or 126 K (24%; +37 K) with graphite, against 86 K. Temperatures outside 50 to 650 °C count as those ends, and without graphite 9 of the 15 precursors didn't decompose below 650 °C. Most of the processes that grew the metal burn the ligands of Ru, Rh or Ir, and none confirms the model's growth from a chloride, or of a silicide or an aluminide. The model also missed our pass mark on published processes for Co, Cu, Ni, Pt, W and four nitrides, with no silicide or aluminide among them. They were listed beforehand, but the model was then changed after runs on closely related cycles, and a few weren't calculated. In rev-vdW-DF2 it grew the metal in 13 of 15 that did (7 if every adsorbate crowds every other, and 4 in RPBE), though two of those were only a Cu precursor's own decomposition. The count stayed at 13 until more of nitrogen's steps were added, which made it 14, but that came after these results had been seen, so the gain is no test. It grew the metal in just 2 of 12 more that had been set aside as poorer tests. It grew a conducting nitride in 2 of 10 that did, and only from 450 °C. Of 28 that gave an oxide, another nitride or nothing, it wrongly grew the conductor in 11 (4 with that crowding), and nothing in 14. With O₂ or O₃ as the only co-reactant, all 12 processes of Co, Cu, Ni and W really gave oxides, but it gave the metal in 7. It was off by a mean 122 K (23% of the absolute temperature; +89 K with its sign) in 11 lowest reported temperatures of growth, most of all on the nitrides, against 79 K for guessing their median. In 11 temperatures of decomposition, many only bounds and none on Cu or Ni, it was off by 264 K (51%; +264 K), or 135 K (26%; +84 K) with graphite, against 66 K. Those figures count as 650 °C the 2 that didn't grow below that, and the 7 that didn't decompose (1 with graphite)."], "members": [{"member": "Al₃Ti(110)", "note": "None up to 923 K in RPBE. Perhaps lower in rev-vdW-DF2 and optB88-vdW. The precursor's carbon has no sink in the model's main runs, so any that stays shuts the face, and limits the growth by assumption. A lack of deposition by the precursor alone, or a window's upper end, is therefore no sign that it's stable. In the other limit, if its carbon can also become graphite with no barrier, which may be too easy, the precursor alone still stops up to 650 °C in rev-vdW-DF2. Other residues, or fragments that don't reach bare C, can still shut the face, so that is no sign of stability either. Near or below the simulated amounts of C* and O*, DFT's layers rebuild the face or react, so their saturation is unsure, and a real face may go on reacting.", "rev-vdW-DF2": 323.0, "r²SCAN+rVV10": 348.0, "optB88-vdW": 323.0}, {"member": "γ-TiAl(110)", "note": "None up to 923 K in RPBE. With shared crowding, 348 K. The precursor's carbon has no sink in the model's main runs, so any that stays shuts the face, and limits the growth by assumption. A lack of deposition by the precursor alone, or a window's upper end, is therefore no sign that it's stable. In the other limit, if its carbon can also become graphite with no barrier, which may be too easy, the precursor alone still stops up to 650 °C in rev-vdW-DF2. Other residues, or fragments that don't reach bare C, can still shut the face, so that is no sign of stability either. Near or below the simulated amounts of C* and O*, DFT's layers rebuild the face or react, so their saturation is unsure, and a real face may go on reacting.", "rev-vdW-DF2": 498.0, "r²SCAN+rVV10": 573.0, "optB88-vdW": 523.0}], "agreement": {"margin": 25.0, "all methods": {"on_each_member's_sign": {"agree": 2, "disagree": 0}, "on_each_pair's_order": {"agree": 1, "disagree": 0}}, "r²SCAN+rVV10 against rev-vdW-DF2": {"on_each_member's_sign": {"agree": 2, "disagree": 0}, "on_each_pair's_order": {"agree": 1, "disagree": 0}, "mean_difference": 50.0, "mean_absolute_difference_as_percent_of_the_mean_size": 12.2, "mean_absolute_difference_in_changes_between_members_as_percent_of_their_mean_size": 28.6}, "optB88-vdW against rev-vdW-DF2": {"on_each_member's_sign": {"agree": 2, "disagree": 0}, "on_each_pair's_order": {"agree": 1, "disagree": 0}, "mean_difference": 12.5, "mean_absolute_difference_as_percent_of_the_mean_size": 3.0, "mean_absolute_difference_in_changes_between_members_as_percent_of_their_mean_size": 14.3}}}, {"quantity": "the width of the film's window of self-limited growth up to 400 °C, in K (25 for each temperature in it)", "methods_and_checks": ["Our own mean-field simulations of thermal ALD on one face of the film, every 25 °C from 50 to 650 °C, with rate constants from plane-wave DFT: rev-vdW-DF2's structures and vibrations, and each functional's single points. Doses are 10 Pa of the precursor for 2 s and 100 Pa of each co-reactant for 10 s. optB88-vdW is close kin to rev-vdW-DF2, and RPBE has no dispersion, which can give a molecule a false barrier to landing. The model has only the film's own surface and buries free carbon only where a quantity says so, so it can miss the decomposition that ends a real window. It assumes that by-products never return, so that an uphill cycle can run, that a dose of Si or B limits itself, and that just one layer of a compound film can react in a cycle, and mixes freely. It also assumes that H and a co-reactant's own species don't crowd the precursor's, though in DFT's layers they do. Many windows rest on that, so a note gives rev-vdW-DF2's value with shared crowding where it differs. Each cycle has its own list of steps, whose choice can change a carbon-bearing precursor's growth hundreds of times, and decide whether there is any. A full layer can jam, since a step's products need their whole size in it, which can give a false lack of growth. Growth can be very sensitive to those sizes: making one residue 7% smaller cut one cycle's a hundredfold, and giving fragments that differ only in H their own sizes, in place of one, moved some onsets by over 200 K, in several functionals alike. Growth counts as the film's where it's near its composition, the precursor doesn't go on depositing with its residues, and no one foreign solid stays favoured, with over one atom a nm² of its foreign elements on the face, through all the doses (in unlimited growth, the precursor's) of the last cycle, or of most of the last ones where they swing. One usually is after some dose, so a real film may be impure. Growth doesn't count as self-limited where a longer dose of the precursor, or of a co-reactant with Al or Zn, was found to raise the deposit steeply, to several layers. All four functionals put every checked deposition from a halide, a carbonyl or RuO4 too far uphill, by about half of its enthalpy's mean size, so a lack of growth, or etching, may be false even where they agree. This model missed our pass mark against published processes (70% of each outcome right, and temperatures within 50 K, better than guessing their median and 75% in order). So did an earlier version, whose cases guided its changes. It ran at its own doses, on flat faces, and is fitted to no case, but wasn't built blind to any. Growth counted, self-limited or not, at any temperature that the paper tried, unless one foreign solid stayed favoured. The figures are rev-vdW-DF2's. Its new cases are too few for a pass. Of 6 processes that grew the metal, it grew it in 3, but all of those are just old cases with one more dose. In 6 that grew an oxide or a nitride, it grew no metal, but nothing else either. For 7 precursors, its temperatures of decomposition were a mean 219 K from the published ones (42% of the absolute temperature; +162 K with its sign), or 120 K (23%; +40 K) if their carbon can become graphite, against 85 K for guessing their median. Many of the published ones are only upper bounds, and one is disputed. On the old cases, which are no test of the changes, it grew the metal in 19 of the 24 that did (RPBE in 4, and rev-vdW-DF2 in 2 if every adsorbate crowds every other), and wrongly in 3 of the 11 that didn't. It was off by 78 K (16%; +58 K) in 18 lowest reported temperatures of growth, against 47 K for guessing, and by 267 K (50%; +255 K) in 8 of decomposition, or 126 K (24%; +37 K) with graphite, against 86 K. Temperatures outside 50 to 650 °C count as those ends, and without graphite 9 of the 15 precursors didn't decompose below 650 °C. Most of the processes that grew the metal burn the ligands of Ru, Rh or Ir, and none confirms the model's growth from a chloride, or of a silicide or an aluminide. The model also missed our pass mark on published processes for Co, Cu, Ni, Pt, W and four nitrides, with no silicide or aluminide among them. They were listed beforehand, but the model was then changed after runs on closely related cycles, and a few weren't calculated. In rev-vdW-DF2 it grew the metal in 13 of 15 that did (7 if every adsorbate crowds every other, and 4 in RPBE), though two of those were only a Cu precursor's own decomposition. The count stayed at 13 until more of nitrogen's steps were added, which made it 14, but that came after these results had been seen, so the gain is no test. It grew the metal in just 2 of 12 more that had been set aside as poorer tests. It grew a conducting nitride in 2 of 10 that did, and only from 450 °C. Of 28 that gave an oxide, another nitride or nothing, it wrongly grew the conductor in 11 (4 with that crowding), and nothing in 14. With O₂ or O₃ as the only co-reactant, all 12 processes of Co, Cu, Ni and W really gave oxides, but it gave the metal in 7. It was off by a mean 122 K (23% of the absolute temperature; +89 K with its sign) in 11 lowest reported temperatures of growth, most of all on the nitrides, against 79 K for guessing their median. In 11 temperatures of decomposition, many only bounds and none on Cu or Ni, it was off by 264 K (51%; +264 K), or 135 K (26%; +84 K) with graphite, against 66 K. Those figures count as 650 °C the 2 that didn't grow below that, and the 7 that didn't decompose (1 with graphite)."], "members": [{"member": "Al₃Ti(110)", "note": "The precursor's carbon has no sink in the model's main runs, so any that stays shuts the face, and limits the growth by assumption. A lack of deposition by the precursor alone, or a window's upper end, is therefore no sign that it's stable. In the other limit, if its carbon can also become graphite with no barrier, which may be too easy, the precursor alone still stops up to 650 °C in rev-vdW-DF2. Other residues, or fragments that don't reach bare C, can still shut the face, so that is no sign of stability either. Near or below the simulated amounts of C*, N* and O*, DFT's layers rebuild the face or react, so their saturation is unsure, and a real face may go on reacting.", "rev-vdW-DF2": 0.0, "r²SCAN+rVV10": 0.0, "optB88-vdW": 0.0, "RPBE": 0.0}, {"member": "γ-TiAl(110)", "note": "The precursor's carbon has no sink in the model's main runs, so any that stays shuts the face, and limits the growth by assumption. A lack of deposition by the precursor alone, or a window's upper end, is therefore no sign that it's stable. In the other limit, if its carbon can also become graphite with no barrier, which may be too easy, the precursor alone still stops up to 650 °C in rev-vdW-DF2. Other residues, or fragments that don't reach bare C, can still shut the face, so that is no sign of stability either. Near or below the simulated amounts of C*, N* and O*, DFT's layers rebuild the face or react, so their saturation is unsure, and a real face may go on reacting.", "rev-vdW-DF2": 0.0, "r²SCAN+rVV10": 0.0, "optB88-vdW": 0.0, "RPBE": 0.0}], "agreement": {"margin": 25.0, "all methods but RPBE": {"on_each_member's_sign": {"agree": 0, "disagree": 0, "too_close_to_tell": 2}, "on_each_pair's_order": {"agree": 0, "disagree": 0, "too_close_to_tell": 1}}, "all methods": {"on_each_member's_sign": {"agree": 0, "disagree": 0, "too_close_to_tell": 2}, "on_each_pair's_order": {"agree": 0, "disagree": 0, "too_close_to_tell": 1}}, "r²SCAN+rVV10 against rev-vdW-DF2": {"on_each_member's_sign": {"agree": 0, "disagree": 0, "too_close_to_tell": 2}, "on_each_pair's_order": {"agree": 0, "disagree": 0, "too_close_to_tell": 1}, "mean_difference": 0.0, "mean_absolute_difference_as_percent_of_the_mean_size": null, "mean_absolute_difference_in_changes_between_members_as_percent_of_their_mean_size": null}, "optB88-vdW against rev-vdW-DF2": {"on_each_member's_sign": {"agree": 0, "disagree": 0, "too_close_to_tell": 2}, "on_each_pair's_order": {"agree": 0, "disagree": 0, "too_close_to_tell": 1}, "mean_difference": 0.0, "mean_absolute_difference_as_percent_of_the_mean_size": null, "mean_absolute_difference_in_changes_between_members_as_percent_of_their_mean_size": null}, "RPBE against rev-vdW-DF2": {"on_each_member's_sign": {"agree": 0, "disagree": 0, "too_close_to_tell": 2}, "on_each_pair's_order": {"agree": 0, "disagree": 0, "too_close_to_tell": 1}, "mean_difference": 0.0, "mean_absolute_difference_as_percent_of_the_mean_size": null, "mean_absolute_difference_in_changes_between_members_as_percent_of_their_mean_size": null}}}]}